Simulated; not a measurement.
{"property": "binding of a point defect to a dislocation", "host": "Mo", "host_structure": "bcc", "dislocation": "1/2⟨111⟩ 71° mixed dislocation", "burgers_vector": "1/2⟨111⟩, 2.71 Å long", "line": "⟨111⟩", "glide_plane": "{110}", "defect": "Re in place of Mo", "series": ["Substitutes for Mo, and its vacancy, at the 1/2⟨111⟩ 71° mixed dislocation in Mo, by defect", "Re in place of Mo at the dislocations of Mo, by dislocation", "Substitutional Re at the 1/2⟨111⟩ 71° mixed dislocation in bcc elements, by host"], "definition": "The defect's energy in the perfect crystal less that at its best place found at the core, each over the same cell without it, so that a positive value means attraction. The defect is defined by the atoms added and removed, and may take any shape.", "cell": "A periodic cell of 609 atoms, 8.1 Å long along the line, has two straight dislocations of opposite sign. Each lies 22 Å from the nearest other, and the cell was strained to cancel its mean normal stresses across the line, which leaves shear stresses of up to 0.6 GPa. One dislocation takes the defect.", "method": "Plane-wave PAW DFT in our DFT code, at 0 K, with no vibrations or spin–orbit coupling. Every run has a cutoff of 330 eV (the middle of its fade, and below the program's default for many elements) and Gaussian smearing of 0.25 eV. PBEsol relaxed the structures, at its own lattice. The values in r²SCAN and RPBE are single points on those, scaled to each one's own volume. Each supercell's energy follows our DFT code's search for lower electronic states, magnetic ones included. The reference is a perfect supercell of 216 atoms with the same length along the line. Forces are under 0.02 eV/Å, with the atoms over 11 Å across the line from the defect held, on a 1×1×2 k-mesh that is shifted by a quarter step. Half-shifted meshes of 2×2×8 and 3×3×8 in the two cells, run from the same moments with no new search, change PBEsol's binding by -0.04 eV, which is added to each method's value. They also decide between places within 0.08 eV.", "search": "At the core the learned potential PET-MAD made 33 relaxations, from unlike sites and from random leaps. DFT relaxed 6 structures: the lowest of those and some sites picked for their strain or bonding. The perfect crystal was searched likewise, with 1 in DFT.", "known_errors": "This kind of calculation narrowly missed its check against measurements. r²SCAN gave 9 of 13 bindings within a factor of 1.5 (median error 18%), while H in Al, N in Fe, O in Ta and Ag in Al were 36 to 70% too weak. Differences between like cases had 13 of 16 signs right, but a median error of 53%, where 50% was allowed. That covers only the hosts Al, Fe, Ni, Cu, Ag, Ta and W. In a test with embedded-atom potentials, this cell bound a vacancy 9% more strongly in W and 9% more strongly in Fe than a cell over twice as wide. In 5 DFT repeats, a line at least half as long again changed the binding by 0.015 eV (3%) on average. In 11 random cases, a search twice as wide and from another seed changed none by over 0.03 eV (3%). On nine bindings in Al, Cu, Mo and W, eight of them in smaller cells, r²SCAN in VASP differed by 0.012 eV (2%) on average, and by at most 0.035 eV (9%). On 27 in Al, Nb and Ta it differed by 0.029 eV (4%) on average, and most for Fe, whose moments differed too: by 0.12 eV (14%) in Ta, and by 0.23 eV in Nb, where our DFT code found no binding. In 58 tests of r²SCAN, PBEsol and RPBE on small cells, these settings gave forces within 0.5% of those at 600 eV with the default cores.", "binding_energy_eV": {"PBEsol": 0.24, "r²SCAN": 0.23, "RPBE": 0.23}, "agreement": "All find attraction. They span 0.01 eV, or 4% of their mean size.", "by_place": {"about": "PBEsol's binding at each unlike place that it relaxed, on the relaxations' mesh, plus the finer meshes' change of the best place's binding. So the other rows can be 0.1 eV off.", "columns": ["x from the core's middle (Å)", "y", "the clean site's volume (% over the crystal's)", "nearest atoms", "binding (eV)"], "rows": [[-1.1, -0.5, -3.4, "11 Mo at 2.45–3.06 Å", 0.24], [1.2, -0.5, -3.1, "11 Mo at 2.45–3.05 Å", 0.23], [0.0, -2.8, -4.9, "14 Mo at 2.59–3.09 Å", 0.05], [-3.5, -0.4, -1.3, "13 Mo at 2.50–3.11 Å", 0.05], [-18.5, 0.2, 0.0, "14 Mo at 2.70–3.12 Å", -0.02, "between the dislocations"], [-1.5, 1.9, 12.4, "11 Mo at 2.62–3.22 Å", -0.08]]}, "structures_in_PBEsol": {"about": "Of the main states. Atoms are given in Å from the guest, with z along the line, and at the core y normal to {110}. The crystal's nearest neighbours are 2.71 Å apart. A Löwdin charge depends on its basis, and suits only a comparison of the two places.", "clean_core": {"atoms_unlike_the_crystal's_by_common_neighbour_analysis_in_2.71_ang_of_line": {"other": 4}}, "at_the_core": {"ang_from_the_core's_middle": 1.2, "side": "the extra half-plane's (compressed)", "clean_site's_Voronoi_volume_percent_over_the_crystal's": -3.4, "nearest_atoms": "11 Mo at 2.45–3.06 Å", "ang_off_its_site": 0.04, "host_atoms_that_moved_over_0.3_bonds": 0, "Lowdin_charge_e": 0.15, "moment_added_to_the_cell_muB": 0.0, "atoms": ["Re 0.00 0.00 0.00", "Mo 2.30 0.07 0.85", "Mo -2.34 0.21 -0.83", "Mo -1.26 -2.14 0.94", "Mo 1.17 -2.22 -0.93", "Mo -0.33 2.41 1.19", "Mo 0.01 0.02 -2.71", "Mo 0.02 0.02 2.71", "Mo -0.35 2.40 -1.50", "Mo 2.29 0.05 -1.85", "Mo -2.32 0.21 1.88", "Mo -1.26 -2.15 -1.77", "Mo 1.18 -2.21 1.78", "Mo 2.79 2.44 -0.32", "Mo -3.13 2.53 0.20"]}, "in_the_perfect_crystal": {"nearest_atoms": "14 Mo at 2.70–3.12 Å", "ang_off_its_site": 0.0, "host_atoms_that_moved_over_0.3_bonds": 0, "Lowdin_charge_e": 0.18, "moment_added_to_the_cell_muB": 0.0, "atoms": ["Re 0.00 0.00 0.00", "Mo 0.00 0.00 -2.70", "Mo 0.00 0.00 2.70", "Mo -1.28 -2.21 0.90", "Mo 1.28 -2.21 -0.90", "Mo -2.55 0.00 -0.90", "Mo 2.55 0.00 0.90", "Mo 1.28 2.21 -0.90", "Mo -1.28 2.21 0.90", "Mo -1.27 -2.21 -1.80", "Mo 1.27 -2.21 1.80", "Mo 1.27 2.21 1.80", "Mo -1.27 2.21 -1.80", "Mo -2.55 0.00 1.80", "Mo 2.55 0.00 -1.80"]}}, "run_times": ["PBEsol relaxation of the host alone in the dipole's cell, with a search for lower electronic states, in our DFT code (609 atoms): 175 s on one H200.", "a search of a defect's sites and shapes, with the learned potential PET-MAD, 2 runs (216 to 609 atoms): 46 to 138 s each on 16 vCPUs (AMD EPYC, Intel Xeon).", "PBEsol relaxation of the defect in the dipole's cell, with a search for lower electronic states, in our DFT code, 6 runs (609 atoms): 164 to 177 s each on one H100.", "PBEsol single point of the host alone in the dipole's cell, on a finer mesh, in our DFT code (609 atoms): 94 s on one H100.", "PBEsol single point of the defect in the dipole's cell, on a finer mesh, in our DFT code, 2 runs (609 atoms): 146 to 150 s each on one H100.", "r²SCAN single point of the defect in the dipole's cell, with a search for lower electronic states, in our DFT code (609 atoms): 265 s on one H100.", "r²SCAN single point of the host alone in the dipole's cell, with a search for lower electronic states, in our DFT code (609 atoms): 256 s on one H100.", "RPBE single point of the defect in the dipole's cell, with a search for lower electronic states, in our DFT code (609 atoms): 150 s on one H100.", "RPBE single point of the host alone in the dipole's cell, with a search for lower electronic states, in our DFT code (609 atoms): 140 s on one H200.", "PBEsol relaxation of the host alone in the perfect supercell, with a search for lower electronic states, in our DFT code (216 atoms): 694 s on 16 vCPUs (AMD EPYC).", "PBEsol relaxation of the defect in the perfect supercell, with a search for lower electronic states, in our DFT code (216 atoms): 1,283 s on 16 vCPUs (AMD EPYC).", "PBEsol single point of the host alone in the perfect supercell, on a finer mesh, in our DFT code (216 atoms): 24 s on one H100.", "PBEsol single point of the defect in the perfect supercell, on a finer mesh, in our DFT code (216 atoms): 27 s on one H100.", "r²SCAN single point of the defect in the perfect supercell, with a search for lower electronic states, in our DFT code (216 atoms): 1,736 s on 16 vCPUs (Intel Xeon).", "r²SCAN single point of the host alone in the perfect supercell, with a search for lower electronic states, in our DFT code (216 atoms): 1,395 s on 16 vCPUs (AMD EPYC).", "RPBE single point of the defect in the perfect supercell, with a search for lower electronic states, in our DFT code (216 atoms): 921 s on 16 vCPUs (Intel Xeon).", "RPBE single point of the host alone in the perfect supercell, with a search for lower electronic states, in our DFT code (216 atoms): 748 s on 16 vCPUs (AMD EPYC)."]}